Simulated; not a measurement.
{"series": "O replaced by S (14/3 for each (1×1) cell), on bare (-111) faces of the class: oxide", "what_changes": "the material, and with it the slab's cell and thickness", "about": "These values are gathered from the members' own records, and the series may have further members that aren't given here. A pair of members is compared in the methods that have both. The methods disagree on it if two put it in opposite orders, each by more than any stated margin, and it's otherwise too close to tell if one is within that margin. Signs are counted likewise. A percentage is null where the mean size is within the margin. Agreement between methods doesn't show that they're right.", "quantities": [{"quantity": "the mean energy of O(surface) + H₂S(g) → S(surface) + H₂O(g), in eV", "methods_and_checks": ["r²SCAN+rVV10, on the lowest structures that a search on learned potentials and DFT's relaxations found. A mean or a change counts from the starting surface. RPBE, rev-vdW-DF2 and HSE06 are single points on the r²SCAN+rVV10 structures and lattice, and of those only rev-vdW-DF2 has dispersion. The cell keeps the untreated lattice, so a modified layer can be strained. Energies have no zero-point, thermal or spin–orbit terms, and none is a barrier. These values haven't been checked against measurements."], "members": [{"member": "bare monoclinic HfO₂(-111), at 10.7 per nm²", "note": "Back bonds broken in the cell, besides those of the atoms that were exchanged: 4. Added atoms that lie beneath a neighbour: 3. Atoms other than H, N, O, S and halogens that lie over 1.2 Å from the starting places that they best match: 2 Hf (up to 1.5 Å).", "r²SCAN+rVV10": 0.54, "RPBE": 0.59, "rev-vdW-DF2": 0.52, "HSE06": 0.49}, {"member": "bare monoclinic ZrO₂(-111), at 10.5 per nm²", "note": "Back bonds broken in the cell, besides those of the atoms that were exchanged: 4. Added atoms that lie beneath a neighbour: 3. Atoms other than H, N, O, S and halogens that lie over 1.2 Å from the starting places that they best match: 2 Zr (up to 1.6 Å; 1 lifted by over 1.5 Å, and at most 1.5).", "r²SCAN+rVV10": 0.47, "RPBE": 0.54, "rev-vdW-DF2": 0.47, "HSE06": 0.43}], "agreement": {"margin": 0.03, "all methods": {"on_each_member's_sign": {"agree": 2, "disagree": 0}, "on_each_pair's_order": {"agree": 1, "disagree": 0}}, "RPBE against r²SCAN+rVV10": {"on_each_member's_sign": {"agree": 2, "disagree": 0}, "on_each_pair's_order": {"agree": 1, "disagree": 0}, "mean_difference": 0.06, "mean_absolute_difference_as_percent_of_the_mean_size": 11.9, "mean_absolute_difference_in_changes_between_members_as_percent_of_their_mean_size": 28.6}, "rev-vdW-DF2 against r²SCAN+rVV10": {"on_each_member's_sign": {"agree": 2, "disagree": 0}, "on_each_pair's_order": {"agree": 1, "disagree": 0}, "mean_difference": -0.01, "mean_absolute_difference_as_percent_of_the_mean_size": 2.0, "mean_absolute_difference_in_changes_between_members_as_percent_of_their_mean_size": 28.6}, "HSE06 against r²SCAN+rVV10": {"on_each_member's_sign": {"agree": 2, "disagree": 0}, "on_each_pair's_order": {"agree": 1, "disagree": 0}, "mean_difference": -0.045, "mean_absolute_difference_as_percent_of_the_mean_size": 8.9, "mean_absolute_difference_in_changes_between_members_as_percent_of_their_mean_size": 14.3}}}, {"quantity": "the rise of the vacuum level over the slab's inside, in eV", "methods_and_checks": ["r²SCAN+rVV10, on the lowest structures that a search on learned potentials and DFT's relaxations found. A mean or a change counts from the starting surface. RPBE, rev-vdW-DF2 and HSE06 are single points on the r²SCAN+rVV10 structures and lattice, and of those only rev-vdW-DF2 has dispersion. The cell keeps the untreated lattice, so a modified layer can be strained. Energies have no zero-point, thermal or spin–orbit terms, and none is a barrier. These values haven't been checked against measurements. A rebuilt layer's shift of levels depends on the structure that its search ended in, which all the methods share. In 76 such layers a second search moved it by a mean 22% (0.24 eV) in r²SCAN+rVV10, and by up to 2 eV, with a change of sign. It moved 78 plain overlayers' shifts by a mean 4%, and seven of those by 0.05 to 0.5 eV."], "members": [{"member": "bare monoclinic HfO₂(-111), at 10.7 per nm²", "r²SCAN+rVV10": 1.18, "RPBE": 1.18, "rev-vdW-DF2": 1.04, "HSE06": 1.2}, {"member": "bare monoclinic ZrO₂(-111), at 10.5 per nm²", "r²SCAN+rVV10": 1.26, "RPBE": 1.24, "rev-vdW-DF2": 1.11, "HSE06": 1.26}], "agreement": {"margin": 0.03, "all methods": {"on_each_member's_sign": {"agree": 2, "disagree": 0}, "on_each_pair's_order": {"agree": 1, "disagree": 0}}, "RPBE against r²SCAN+rVV10": {"on_each_member's_sign": {"agree": 2, "disagree": 0}, "on_each_pair's_order": {"agree": 1, "disagree": 0}, "mean_difference": -0.01, "mean_absolute_difference_as_percent_of_the_mean_size": 0.8, "mean_absolute_difference_in_changes_between_members_as_percent_of_their_mean_size": 25.0}, "rev-vdW-DF2 against r²SCAN+rVV10": {"on_each_member's_sign": {"agree": 2, "disagree": 0}, "on_each_pair's_order": {"agree": 1, "disagree": 0}, "mean_difference": -0.145, "mean_absolute_difference_as_percent_of_the_mean_size": 11.9, "mean_absolute_difference_in_changes_between_members_as_percent_of_their_mean_size": 12.5}, "HSE06 against r²SCAN+rVV10": {"on_each_member's_sign": {"agree": 2, "disagree": 0}, "on_each_pair's_order": {"agree": 1, "disagree": 0}, "mean_difference": 0.01, "mean_absolute_difference_as_percent_of_the_mean_size": 0.8, "mean_absolute_difference_in_changes_between_members_as_percent_of_their_mean_size": 25.0}}}]}